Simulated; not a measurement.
{"series": "Single impacts of Ar at 75 eV on bare monoclinic HfO₂(-111), along the normal", "what_changes": "the aim", "about": "These values are gathered from the members' own records, and the series may have further members that aren't given here. A pair of members is compared in the methods that have both. The methods disagree on it if two put it in opposite orders, each by more than any stated margin, and it's otherwise too close to tell if one is within that margin. Signs are counted likewise. A percentage is null where the mean size is within the margin. Agreement between methods doesn't show that they're right.", "quantities": [{"quantity": "the share of its energy that the projectile takes away, in %", "methods_and_checks": ["Each value is from one trajectory of a neutral atom into a slab at rest, by Born–Oppenheimer dynamics in VASP in the functional that is named. It hasn't been checked against measurements. The periodic cells are small, which can change what leaves and the damage. Such cells were tested against much larger ones with Ar, on a learned potential. Where either cell lost an atom off its top, both lost as many in about 70%. The counts of broken bonds differed by 28% of their mean. Bonds are judged by distance."], "members": [{"member": "a point 0.1 Å from the highest Hf atom", "note": "In r²SCAN: The Ar is reflected, and keeps 32.17 eV (42.9% of its energy). Nothing else leaves within 471 fs. No bond is left broken or new. Its own record lists a doubt.", "r²SCAN": 42.9}, {"member": "a point 0.1 Å from the highest atom, which is O", "note": "In r²SCAN: The Ar is reflected, and keeps 2.64 eV (3.5% of its energy). Knocked off the top: O. Once relaxed, atoms of the slab that have moved by over 1 Å: 2 O (the deepest began 2.5 Å beneath the host's top), of which 2 took a like atom's place. The furthest move is 5.51 Å. Bonds between its remaining atoms that are broken: 3 Hf–O. New ones: 5 Hf–O (2.05 to 2.23 Å). Its own record lists a doubt.", "r²SCAN": 3.5}, {"member": "a point 0.1 Å from the middle of the widest gap between the top atoms", "note": "In r²SCAN: The Ar hasn't left by the end, when it's 2.4 Å beneath the host's top, with 0.5 eV of kinetic energy. Once relaxed it lies 2.3 Å beneath the host's top, 2.56 Å from the nearest O. Nothing leaves within 497 fs. Once relaxed, atoms of the slab that have moved by over 1 Å: 2 O (the deepest began 2.5 Å beneath the host's top). The furthest move is 6.82 Å. Bonds between its remaining atoms that are broken: 6 Hf–O. New ones: 6 Hf–O (2.11 to 2.93 Å). Its own record lists a doubt."}, {"member": "point 1 of an evenly scattered sequence", "note": "In r²SCAN: The Ar is still trapped at the end, and once relaxed lies 2.7 Å beneath the host's top, 2.57 Å from the nearest O. Knocked off the top: O. Once relaxed, atoms of the slab that have moved by over 1 Å: 2 Hf and 2 O (the deepest began 3.1 Å beneath the host's top), of which 1 took a like atom's place. The furthest move is 2.97 Å. Bonds between its remaining atoms that are broken: 8 Hf–O. New ones: 4 Hf–O (2.01 to 2.31 Å). Its own record lists a doubt.", "r²SCAN": 0.0}]}, {"quantity": "the projectile's greatest depth beneath the host's highest atom, in Å", "methods_and_checks": ["Each value is from one trajectory of a neutral atom into a slab at rest, by Born–Oppenheimer dynamics in VASP in the functional that is named. It hasn't been checked against measurements."], "members": [{"member": "a point 0.1 Å from the highest Hf atom", "note": "Its own record lists a doubt.", "r²SCAN": -0.29}, {"member": "a point 0.1 Å from the highest atom, which is O", "note": "Its own record lists a doubt.", "r²SCAN": 0.26}, {"member": "a point 0.1 Å from the middle of the widest gap between the top atoms", "note": "Its own record lists a doubt.", "r²SCAN": 3.57}, {"member": "point 1 of an evenly scattered sequence", "note": "Its own record lists a doubt.", "r²SCAN": 3.47}]}, {"quantity": "the greatest kinetic energy of any of the slab's atoms, in eV", "methods_and_checks": ["Each value is from one trajectory of a neutral atom into a slab at rest, by Born–Oppenheimer dynamics in VASP in the functional that is named. It hasn't been checked against measurements."], "members": [{"member": "a point 0.1 Å from the highest Hf atom", "note": "Its own record lists a doubt.", "r²SCAN": 38.95}, {"member": "a point 0.1 Å from the highest atom, which is O", "note": "Its own record lists a doubt.", "r²SCAN": 37.42}, {"member": "a point 0.1 Å from the middle of the widest gap between the top atoms", "note": "Its own record lists a doubt.", "r²SCAN": 30.1}, {"member": "point 1 of an evenly scattered sequence", "note": "Its own record lists a doubt.", "r²SCAN": 18.34}]}, {"quantity": "the potential energy at the step with the greatest force on the projectile, in eV", "methods_and_checks": ["Single points in VASP on structures from one r²SCAN trajectory for each member, counted from the slab at rest and the projectile far away. All the methods share those structures, and what an impact leaves is partly chance, so their agreement doesn't make a jump between members a trend. No such energy has been checked against a measurement."], "members": [{"member": "a point 0.1 Å from the highest Hf atom", "note": "Its own record lists a doubt.", "r²SCAN": 62.11, "r²SCAN+rVV10": 61.93, "PBEsol": 60.7, "RPBE": 62.9}, {"member": "a point 0.1 Å from the highest atom, which is O", "note": "Its own record lists a doubt.", "r²SCAN": 28.2, "r²SCAN+rVV10": 28.0, "PBEsol": 26.97, "RPBE": 28.78}, {"member": "a point 0.1 Å from the middle of the widest gap between the top atoms", "note": "Its own record lists a doubt.", "r²SCAN": 28.34, "r²SCAN+rVV10": 28.09, "PBEsol": 26.87, "RPBE": 29.21}, {"member": "point 1 of an evenly scattered sequence", "note": "Its own record lists a doubt.", "r²SCAN": 37.04, "r²SCAN+rVV10": 36.71, "PBEsol": 35.0, "RPBE": 37.65}], "agreement": {"margin": 0.2, "all methods": {"on_each_member's_sign": {"agree": 4, "disagree": 0}, "on_each_pair's_order": {"agree": 5, "disagree": 0, "too_close_to_tell": 1}}, "r²SCAN+rVV10 against r²SCAN": {"on_each_member's_sign": {"agree": 4, "disagree": 0}, "on_each_pair's_order": {"agree": 5, "disagree": 0, "too_close_to_tell": 1}, "mean_difference": -0.24, "mean_absolute_difference_as_percent_of_the_mean_size": 0.6, "mean_absolute_difference_in_changes_between_members_as_percent_of_their_mean_size": 0.5}, "PBEsol against r²SCAN": {"on_each_member's_sign": {"agree": 4, "disagree": 0}, "on_each_pair's_order": {"agree": 5, "disagree": 0, "too_close_to_tell": 1}, "mean_difference": -1.54, "mean_absolute_difference_as_percent_of_the_mean_size": 4.0, "mean_absolute_difference_in_changes_between_members_as_percent_of_their_mean_size": 2.3}, "RPBE against r²SCAN": {"on_each_member's_sign": {"agree": 4, "disagree": 0}, "on_each_pair's_order": {"agree": 5, "disagree": 0, "too_close_to_tell": 1}, "mean_difference": 0.713, "mean_absolute_difference_as_percent_of_the_mean_size": 1.8, "mean_absolute_difference_in_changes_between_members_as_percent_of_their_mean_size": 1.0}}}, {"quantity": "the lasting energy of the relaxed slab and of all that left it, in eV", "methods_and_checks": ["Single points in VASP on structures from one r²SCAN trajectory for each member, counted from the slab at rest and the projectile far away. All the methods share those structures, and what an impact leaves is partly chance, so their agreement doesn't make a jump between members a trend. No such energy has been checked against a measurement. The periodic cells are small, which can change what leaves and the damage. Such cells were tested against much larger ones with Ar, on a learned potential. Where either cell lost an atom off its top, both lost as many in about 70%. The counts of broken bonds differed by 28% of their mean. Bonds are judged by distance."], "members": [{"member": "a point 0.1 Å from the highest Hf atom", "note": "No bond is left broken or new. Its own record lists a doubt."}, {"member": "a point 0.1 Å from the highest atom, which is O", "note": "Its own record lists a doubt.", "r²SCAN": 9.51, "r²SCAN+rVV10": 9.57, "PBEsol": 9.85, "RPBE": 9.11}, {"member": "a point 0.1 Å from the middle of the widest gap between the top atoms", "note": "Its own record lists a doubt.", "r²SCAN": 8.22, "r²SCAN+rVV10": 7.99, "PBEsol": 7.74, "RPBE": 8.5}, {"member": "point 1 of an evenly scattered sequence", "note": "Its own record lists a doubt.", "r²SCAN": 14.79, "r²SCAN+rVV10": 14.93, "PBEsol": 14.77, "RPBE": 13.31}], "agreement": {"margin": 0.3, "all methods": {"on_each_member's_sign": {"agree": 3, "disagree": 0}, "on_each_pair's_order": {"agree": 3, "disagree": 0}}, "r²SCAN+rVV10 against r²SCAN": {"on_each_member's_sign": {"agree": 3, "disagree": 0}, "on_each_pair's_order": {"agree": 3, "disagree": 0}, "mean_difference": -0.01, "mean_absolute_difference_as_percent_of_the_mean_size": 1.3, "mean_absolute_difference_in_changes_between_members_as_percent_of_their_mean_size": 5.6}, "PBEsol against r²SCAN": {"on_each_member's_sign": {"agree": 3, "disagree": 0}, "on_each_pair's_order": {"agree": 3, "disagree": 0}, "mean_difference": -0.0533, "mean_absolute_difference_as_percent_of_the_mean_size": 2.6, "mean_absolute_difference_in_changes_between_members_as_percent_of_their_mean_size": 12.5}, "RPBE against r²SCAN": {"on_each_member's_sign": {"agree": 3, "disagree": 0}, "on_each_pair's_order": {"agree": 3, "disagree": 0}, "mean_difference": -0.533, "mean_absolute_difference_as_percent_of_the_mean_size": 6.6, "mean_absolute_difference_in_changes_between_members_as_percent_of_their_mean_size": 26.8}}}]}